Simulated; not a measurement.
{"title": "Native point defects in Al3Zr", "crystal": {"formula": "Al3Zr", "structure": "D023", "space group": "I4/mmm (139)", "r²SCAN conventional cell's edges in Å, and its angles": [4.002, 4.002, 17.224, 90.0, 90.0, 90.0]}, "method": "Plane-wave PAW DFT in our DFT code, in a periodic cell of 128 sites, at the perfect crystal's lattice at 0 K, with no spin–orbit coupling or zero-point energy. The learned potential PET-MAD proposed the starting structures, and gives none of the values. Structures and vibrations are r²SCAN's, without spin, with 0.25 eV of Gaussian smearing and k-points about 0.22 Å⁻¹ apart. Energies are single points on an interpolated mesh that is three times as fine, extrapolated from 0.15 eV of smearing to none, each with a search for lower electronic and magnetic states at 0.36 Å⁻¹. PBEsol and RPBE take those structures, scaled to their own volumes of the crystal. The smooth cutoff's middle is 360 eV in r²SCAN and 360 eV in the others. Each energy is corrected to zero pressure, by r²SCAN's stress and bulk modulus. The vibrations of 6 higher forms were run separately, in 21 minutes on an H100, and aren't among its listed runs.", "lab_check": "This method missed its lab check. The main method differed from the measured values of 12 energies of vacancies' formation and migration by 12% on average; 5 elements' activation energies of self-diffusion by 3% on average; 5 elements' diffusion coefficients at high temperatures by a factor of 6.9 on average (all too low); 7 tracers' activation energies in compounds by 27% on average (5 too high); and 4 tracers' diffusion coefficients in compounds by a factor of 110 on average (all too low). Those are in Al, Co, Cu, Mo, MoSi2, Ni2Si, Ni3Al, NiAl, TiAl and W, and we found no firm value for Ru, Rh or Ir. Only the compounds' tracers were outside our limits. Compounds were taken as exactly stoichiometric, though a slight excess of one element can move their energies by more than these misses.", "our_tests": "In r²SCAN, in five or six crystals of high symmetry, cells of over twice the size moved 24 single defects' formation energies by 2% on average (0.13 eV at most), and 10 vacancies' barriers by 2% (0.08 eV). One of those cells' 9 searches for an interstitial missed its lowest form, by 0.2 eV. Denser k-points moved such energies by under 1% on average, and prefactors by up to threefold. A second search, on another potential, repeated 20 of 20 defects' barriers, and VASP's single points differed on 13 by under 1% on average (0.04 eV at most). A search can still miss a lower form or route. ", "about": "Defects are dilute and in equilibrium, which a real film may be far from at 400 °C or less. All methods take their entropies from r²SCAN's classical harmonic vibrations, with any under 1.0 THz raised to that, and with an even thermal expansion to first order. Electrons' and spins' entropies are left out. A compound's formation energies are effective ones: the slope of the Arrhenius plot of a defect's number at 300 °C, at a fixed composition, which is about zero for the defect that holds an excess. An excess of either element is held in solution, though a real crystal may shed it as another phase. Lengths are in Å, volumes in Å³, charges in e and moments in μB. Bader charges are rough, and are left out where the program found their basins unstable.", "search": "Each unlike site's vacancy or antisite was shaken, and an extra atom was tried in the holes and as dumbbells. DFT relaxed the lowest few of each. A compound's vacancy may fall lower by taking in an atom of the other element, which isn't sought here.", "supercell": [[8.0032, -8.0032, 0.0], [-8.0032, -8.0032, 0.0], [0.0, 0.0, -17.2244]], "perfect crystal, in r²SCAN": {"Al": {"mean Bader charge": -0.28, "mean Bader volume": 17.48}, "Zr": {"mean Bader charge": 0.82, "mean Bader volume": 16.5}}, "sets of far-apart defects that keep the composition, eV": {"the vacancies of one formula unit": {"r²SCAN": 6.3, "PBEsol": 6.45, "RPBE": 5.59}, "one antisite of each kind": {"r²SCAN": 3.74, "PBEsol": 3.46, "RPBE": 3.27}, "Al's vacancy and interstitial": {"r²SCAN": 3.82, "PBEsol": 3.99, "RPBE": 3.59}, "Zr's vacancy and interstitial": {"r²SCAN": 5.33, "PBEsol": 5.52, "RPBE": 5.0}}, "defects": [{"defect": "Al vacancy", "stoichiometric": {"effective formation energy, eV": {"r²SCAN": 1.56, "PBEsol": 1.62, "RPBE": 1.39}, "log10 of its share of the sites at 400 °C": {"r²SCAN": -11.9, "PBEsol": -12.4, "RPBE": -10.7}}, "0.2 at.% more Al": {"effective formation energy, eV": {"r²SCAN": 2.09, "PBEsol": 2.09, "RPBE": 1.85}, "log10 of its share of the sites at 400 °C": {"r²SCAN": -14.8, "PBEsol": -14.9, "RPBE": -13.1}}, "0.2 at.% more Zr": {"effective formation energy, eV": {"r²SCAN": 1.15, "PBEsol": 1.23, "RPBE": 1.03}, "log10 of its share of the sites at 400 °C": {"r²SCAN": -9.6, "PBEsol": -10.2, "RPBE": -8.7}}, "r²SCAN relaxation volume": -1.9, "in r²SCAN": {"parts": [{"part": "Al vacancy", "site's multiplicity and symmetry": "4, 4mm", "neighbours": {"Zr": "4 at 2.85", "Al": "8 at 2.90"}, "neighbours in the perfect cell": {"Zr": "4 at 2.83", "Al": "4 at 2.93, 4 at 2.95"}, "neighbours' mean Bader charges": {"Zr": 0.87, "Al": -0.3}}]}, "structure": {"elements, in order": "Al95Zr32", "positions": [[0.0005, -10.004, -8.6082], [-2.0006, -8.003, -8.6082], [-0.0125, -10.0039, -4.2749], [-2.0005, -8.0158, -4.2746], [-2.0008, -10.0041, -15.0299], [1.9964, -12.0079, -0.0084], [-0.0214, -10.0041, -0.0309], [1.9995, -12.0041, -12.9233], [0.0027, -10.004, -12.9173], [0.0, -12.0046, -10.7785], [-0.0014, -12.0029, -6.4181], [4.0021, -10.004, -8.6133], [2.0002, -8.0032, -8.6092], [4.0005, -10.004, -4.3058], [2.0017, -8.0045, -4.3008], [1.9694, -10.0042, -2.1665], [1.998, -10.0041, -15.0751], [-4.0013, -6.0037, -8.609], [2.0001, -12.0048, -8.6091], [-4.0, -6.0017, -4.3006], [2.0018, -12.0034, -4.3008], [-6.0026, -6.0024, -2.1578], [-6.0025, -6.0024, -15.07], [-2.0009, -8.0253, -0.0308], [-4.0046, -6.0074, -0.0083], [-2.0007, -8.0008, -12.9174], [-4.0008, -6.004, -12.9233], [-4.0014, -8.0034, -10.7783], [-3.9998, -8.005, -6.4177], [0.0, -6.0034, -8.6091], [-2.0007, -4.0014, -8.6132], [-0.0012, -6.0015, -4.3006], [-2.0008, -4.003, -4.3056], [-2.0008, -6.035, -2.1655], [-2.0008, -6.0057, -15.0753], [1.9964, -8.0001, -0.0082], [0.0031, -6.0073, -0.0082], [1.9995, -8.0039, -12.9233], [-0.0007, -6.0039, -12.9234], [0.0001, -8.0034, -10.7783], [-0.0012, -8.0049, -6.4193], [4.0017, -6.0012, -8.6092], [2.0017, -4.0013, -8.6092], [4.0029, -6.003, -4.3008], [1.9998, -4.0001, -4.3008], [2.0006, -6.0024, -2.1572], [2.0007, -6.0024, -15.0701], [6.0021, -8.0045, -0.0048], [3.9983, -5.9976, -0.0082], [6.0023, -8.0008, -12.924], [4.0024, -6.0008, -12.9232], [4.0017, -8.003, -10.7825], [4.0009, -8.0021, -6.4306], [0.0, -14.0044, -8.6091], [-2.0005, -12.0048, -8.6082], [-0.0015, -14.0064, -4.3008], [-2.0012, -11.9923, -4.275], [6.0019, -5.9701, -2.1653], [6.0022, -5.9991, -15.075], [-2.0008, -4.0003, -0.0048], [4.0036, -10.0041, -0.005], [-2.0008, -4.004, -12.9241], [3.9996, -10.004, -12.9241], [-4.0015, -4.0018, -10.7824], [-4.0023, -4.0027, -6.4305], [-0.0005, -2.0007, -8.6133], [6.0025, -8.0034, -8.6132], [0.001, -2.0007, -4.3057], [6.0021, -8.0016, -4.3058], [-2.0011, -2.0008, -2.1717], [-2.0009, -2.0008, -15.0686], [2.0051, -4.0047, -0.0083], [-0.0025, -2.0007, -0.0049], [2.0021, -4.0007, -12.9232], [0.002, -2.0007, -12.924], [0.0001, -4.0017, -10.7826], [0.001, -4.0025, -6.4302], [-4.0018, -10.0037, -8.6082], [-6.0014, -8.0033, -8.6091], [-3.9894, -10.0042, -4.2749], [-6.0036, -8.0046, -4.3008], [2.0317, -2.0006, -2.1666], [2.0035, -2.0007, -15.0746], [-2.0011, -11.9836, -0.0306], [-3.9806, -10.0039, -0.0307], [-2.0008, -12.0072, -12.9172], [-4.0041, -10.0039, -12.9172], [4.0018, -4.0012, -10.7782], [4.0033, -3.9995, -6.4199], [-5.9981, -7.9999, -0.0083], [0.003, -14.0007, -0.0083], [-6.0011, -8.0039, -12.9232], [-0.0008, -14.0041, -12.9232], [0.0, 0.0002, -10.7824], [0.0008, 0.0011, -6.4306], [-2.0005, -10.0038, -6.563], [-2.0006, -10.0039, -10.6503], [-0.0045, -12.0003, -15.1842], [0.0144, -12.0191, -2.0425], [2.0039, -10.004, -6.57], [2.0005, -10.004, -10.6539], [-6.0023, -6.0025, -6.5729], [-6.0023, -6.0024, -10.6552], [-3.9972, -8.0079, -15.1842], [-4.0166, -7.9892, -2.0423], [-2.0005, -5.9999, -6.5696], [-2.0007, -6.0031, -10.654], [-0.0044, -8.0079, -15.1842], [0.0148, -7.9892, -2.0423], [2.001, -6.0022, -6.5729], [2.0009, -6.0023, -10.6553], [4.0007, -8.0022, -15.1843], [4.0033, -8.0047, -2.0469], [6.0025, -6.0047, -6.5698], [6.0025, -6.0016, -10.6538], [-4.0025, -4.0027, -15.1845], [-3.9997, -4.0003, -2.0469], [-2.0008, -2.0008, -6.5729], [-2.0008, -2.0008, -10.6598], [0.0008, -4.0026, -15.1844], [-0.0022, -4.0, -2.0468], [1.9981, -2.0006, -6.57], [2.0013, -2.0007, -10.6538], [4.0058, -3.997, -15.1841], [3.9865, -4.0156, -2.0425], [0.0006, 0.0011, -15.1844], [-0.0024, -0.0013, -2.0468]]}}, {"defect": "Al vacancy", "stoichiometric": {"effective formation energy, eV": {"r²SCAN": 1.71, "PBEsol": 1.72, "RPBE": 1.52}, "log10 of its share of the sites at 400 °C": {"r²SCAN": -12.8, "PBEsol": -12.9, "RPBE": -11.4}}, "0.2 at.% more Al": {"effective formation energy, eV": {"r²SCAN": 2.24, "PBEsol": 2.19, "RPBE": 1.98}, "log10 of its share of the sites at 400 °C": {"r²SCAN": -15.7, "PBEsol": -15.5, "RPBE": -13.8}}, "0.2 at.% more Zr": {"effective formation energy, eV": {"r²SCAN": 1.3, "PBEsol": 1.33, "RPBE": 1.16}, "log10 of its share of the sites at 400 °C": {"r²SCAN": -10.5, "PBEsol": -10.7, "RPBE": -9.5}}, "r²SCAN relaxation volume": -2.6, "in r²SCAN": {"parts": [{"part": "Al vacancy", "site's multiplicity and symmetry": "4, mmm.", "neighbours": {"Al": "4 at 2.77, 4 at 2.90", "Zr": "4 at 2.88"}, "neighbours in the perfect cell": {"Al": "4 at 2.83, 4 at 2.95", "Zr": "4 at 2.86"}, "neighbours' mean Bader charges": {"Al": -0.31, "Zr": 0.84}}]}}, {"defect": "Al vacancy", "stoichiometric": {"effective formation energy, eV": {"r²SCAN": 2.11, "PBEsol": 2.09, "RPBE": 1.87}, "log10 of its share of the sites at 400 °C": {"r²SCAN": -15.4, "PBEsol": -15.2, "RPBE": -13.6}}, "0.2 at.% more Al": {"effective formation energy, eV": {"r²SCAN": 2.64, "PBEsol": 2.57, "RPBE": 2.33}, "log10 of its share of the sites at 400 °C": {"r²SCAN": -18.3, "PBEsol": -17.8, "RPBE": -16.0}}, "0.2 at.% more Zr": {"effective formation energy, eV": {"r²SCAN": 1.7, "PBEsol": 1.7, "RPBE": 1.51}, "log10 of its share of the sites at 400 °C": {"r²SCAN": -13.1, "PBEsol": -13.0, "RPBE": -11.6}}, "r²SCAN relaxation volume": 0.0, "in r²SCAN": {"parts": [{"part": "Al vacancy", "site's multiplicity and symmetry": "4, -4m2", "neighbours": {"Al": "4 at 2.79, 4 at 2.81", "Zr": "4 at 3.06"}, "neighbours in the perfect cell": {"Al": "4 at 2.83, 4 at 2.93", "Zr": "4 at 3.02"}, "neighbours' mean Bader charges": {"Al": -0.24, "Zr": 0.82}}]}}, {"defect": "Zr vacancy", "stoichiometric": {"effective formation energy, eV": {"r²SCAN": 1.62, "PBEsol": 1.58, "RPBE": 1.43}, "log10 of its share of the sites at 400 °C": {"r²SCAN": -11.8, "PBEsol": -11.5, "RPBE": -10.3}}, "0.2 at.% more Al": {"effective formation energy, eV": {"r²SCAN": 0.04, "PBEsol": 0.17, "RPBE": 0.04}, "log10 of its share of the sites at 400 °C": {"r²SCAN": -3.1, "PBEsol": -3.9, "RPBE": -3.1}}, "0.2 at.% more Zr": {"effective formation energy, eV": {"r²SCAN": 2.85, "PBEsol": 2.77, "RPBE": 2.5}, "log10 of its share of the sites at 400 °C": {"r²SCAN": -18.8, "PBEsol": -18.1, "RPBE": -16.1}}, "r²SCAN relaxation volume": -5.8, "in r²SCAN": {"parts": [{"part": "Zr vacancy", "neighbours": {"Al": "4 at 2.70, 4 at 2.80, 4 at 3.01"}, "neighbours in the perfect cell": {"Al": "4 at 2.83, 4 at 2.86, 4 at 3.02"}, "neighbours' mean Bader charges": {"Al": -0.22}}]}, "structure": {"elements, in order": "Al96Zr31", "positions": [[-0.0543, -10.0041, -8.5748], [-2.0008, -8.0574, -8.5748], [0.0142, -10.0042, -4.3292], [-2.0008, -7.9891, -4.3293], [-2.0009, -10.0041, -2.2379], [-2.0009, -10.0041, -15.0666], [1.9998, -12.003, -0.0038], [-0.0004, -10.0042, -0.0098], [2.0014, -12.0045, -12.9114], [0.0038, -10.0041, -12.921], [-0.0084, -11.9964, -10.7542], [-0.0921, -11.9128, -6.4731], [3.998, -10.0039, -8.6139], [1.9864, -8.0119, -8.5986], [3.9979, -10.0041, -4.3015], [1.9966, -7.9955, -4.3158], [1.9968, -10.0042, -2.2014], [2.001, -10.0041, -15.056], [-3.9928, -6.0166, -8.5986], [1.9866, -11.9961, -8.5986], [-4.0092, -6.0066, -4.3158], [1.9966, -12.0126, -4.3158], [-6.0025, -6.0025, -2.1676], [-6.0025, -6.0025, -15.0508], [-2.0009, -8.0037, -0.0098], [-3.9998, -6.0034, -0.0038], [-2.0009, -7.9994, -12.9211], [-4.0013, -6.0018, -12.9115], [-3.9932, -8.0117, -10.7542], [-3.9093, -8.0952, -6.473], [-0.0087, -6.0166, -8.5987], [-2.0007, -4.0052, -8.6139], [0.0078, -6.0066, -4.3158], [-2.0008, -4.0052, -4.3014], [-2.0009, -6.0064, -2.2013], [-2.0008, -6.0022, -15.0561], [1.9998, -8.0053, -0.0038], [-0.0019, -6.0035, -0.0038], [2.0013, -8.0036, -12.9114], [-0.0004, -6.0019, -12.9115], [-0.0085, -8.0116, -10.754], [-0.0921, -8.0953, -6.4731], [4.0102, -5.988, -8.5986], [2.0152, -3.9928, -8.5987], [3.9938, -5.9983, -4.3159], [2.0049, -4.0093, -4.3159], [2.0007, -6.0025, -2.1677], [2.0007, -6.0025, -15.0508], [6.0023, -8.0002, 0.0001], [4.0033, -6.0015, -0.0037], [6.0023, -8.0019, -12.9084], [4.0019, -6.0031, -12.9115], [4.0009, -8.0025, -10.7677], [3.9959, -7.9975, -6.4351], [-0.0087, -13.9912, -8.5986], [-2.0009, -11.9506, -8.575], [0.0077, -14.0015, -4.3159], [-2.0009, -12.0191, -4.3291], [6.0023, -5.9986, -2.2014], [6.0023, -6.0028, -15.0561], [-2.0009, -4.0048, 0.0002], [3.9985, -10.0041, 0.0002], [-2.0009, -4.0028, -12.9085], [4.0003, -10.0041, -12.9084], [-4.0023, -4.0022, -10.7677], [-4.0072, -4.0072, -6.4351], [0.0037, -2.0007, -8.6139], [6.0025, -7.9995, -8.6139], [0.0038, -2.0007, -4.3015], [6.0023, -7.9994, -4.3016], [-2.0009, -2.0008, -2.1707], [-2.0009, -2.0008, -15.0492], [2.0017, -3.9998, -0.0037], [0.0029, -2.0008, 0.0001], [2.0001, -4.0013, -12.9115], [0.0012, -2.0008, -12.9085], [0.0006, -4.0023, -10.7678], [0.0058, -4.007, -6.4349], [-3.9475, -10.004, -8.5752], [-5.988, -8.0118, -8.5987], [-4.0159, -10.0042, -4.329], [-5.9983, -7.9954, -4.3158], [2.0046, -2.0009, -2.2014], [2.0004, -2.0008, -15.0561], [-2.0009, -12.0047, -0.0098], [-4.0014, -10.0041, -0.0098], [-2.0009, -12.0086, -12.9211], [-4.0055, -10.0041, -12.9211], [4.01, -3.9931, -10.7543], [4.0936, -3.9095, -6.4732], [-6.0015, -8.0052, -0.0038], [-0.002, -14.0047, -0.0037], [-6.0031, -8.0035, -12.9115], [-0.0003, -14.0063, -12.9114], [0.0007, 0.0008, -10.7676], [0.0057, 0.0058, -6.4352], [-2.0008, -10.004, -10.6745], [-0.0003, -12.0047, -15.1873], [-0.0025, -12.0025, -2.0524], [1.9995, -10.004, -6.5648], [2.0035, -10.004, -10.6582], [-6.0023, -6.0024, -6.5679], [-6.0024, -6.0024, -10.6357], [-4.0014, -8.0035, -15.1873], [-3.9993, -8.0057, -2.0524], [-2.0006, -6.0035, -6.5648], [-2.0009, -5.9997, -10.6582], [-0.0003, -8.0036, -15.1873], [-0.0025, -8.0058, -2.0525], [2.0007, -6.0024, -6.568], [2.0008, -6.0024, -10.6357], [4.0016, -8.0034, -15.1828], [4.004, -8.0058, -2.0364], [6.0024, -6.001, -6.5649], [6.0024, -6.0051, -10.6582], [-4.0016, -4.0016, -15.1828], [-3.9991, -3.9992, -2.0364], [-2.0008, -2.0007, -6.5749], [-2.0008, -2.0007, -10.6506], [-0.0002, -4.0015, -15.1828], [-0.0026, -3.9992, -2.0364], [2.0023, -2.0006, -6.5649], [1.998, -2.0008, -10.6584], [4.0017, -4.0015, -15.1873], [4.0039, -3.9993, -2.0524], [-0.0002, -0.0002, -15.1828], [-0.0026, -0.0025, -2.0365]]}}, {"defect": "Al on Zr's site", "stoichiometric": {"effective formation energy, eV": {"r²SCAN": 2.1, "PBEsol": 1.88, "RPBE": 1.84}, "log10 of its share of the sites at 400 °C": {"r²SCAN": -14.4, "PBEsol": -12.8, "RPBE": -12.5}}, "0.2 at.% more Al": {"effective formation energy, eV": {"r²SCAN": -0.01, "PBEsol": -0.01, "RPBE": -0.01}, "log10 of its share of the sites at 400 °C": {"r²SCAN": -2.9, "PBEsol": -2.7, "RPBE": -2.9}}, "0.2 at.% more Zr": {"effective formation energy, eV": {"r²SCAN": 3.74, "PBEsol": 3.47, "RPBE": 3.27}, "log10 of its share of the sites at 400 °C": {"r²SCAN": -23.8, "PBEsol": -21.7, "RPBE": -20.2}}, "r²SCAN relaxation volume": -1.6, "in r²SCAN": {"parts": [{"part": "Al on Zr's site", "neighbours": {"Al": "4 at 2.79, 4 at 2.87, 4 at 2.95"}, "Bader charge": 0.06, "Bader volume": 16.5}]}, "structure": {"elements, in order": "Al97Zr31", "positions": [[-0.0702, -10.0039, -8.566], [-2.0009, -8.0733, -8.5662], [0.0371, -10.0041, -4.3159], [-2.001, -7.966, -4.3156], [-2.0009, -10.0041, -2.1769], [-2.0008, -10.004, -15.0728], [1.9994, -12.0002, -0.005], [-0.0004, -10.004, -0.0105], [2.0012, -12.0031, -12.9145], [0.0029, -10.004, -12.9295], [-0.0093, -11.9953, -10.7592], [-0.0325, -11.9719, -6.4718], [3.9988, -10.0041, -8.6171], [1.988, -8.0159, -8.6033], [3.9989, -10.004, -4.2998], [2.0044, -7.9965, -4.3146], [2.0041, -10.004, -2.1779], [2.0014, -10.004, -15.0567], [-3.989, -6.0151, -8.6034], [1.9879, -11.9921, -8.6033], [-4.0084, -5.9986, -4.3145], [2.0044, -12.0116, -4.3146], [-6.0024, -6.0024, -2.1679], [-6.0024, -6.0024, -15.0456], [-2.0008, -8.0037, -0.0104], [-3.9969, -6.0038, -0.005], [-2.0008, -8.0004, -12.9294], [-3.9998, -6.0021, -12.9145], [-3.9921, -8.0126, -10.7591], [-3.9695, -8.035, -6.4717], [-0.0126, -6.0154, -8.6033], [-2.0007, -4.0045, -8.6171], [0.0068, -5.9989, -4.3146], [-2.0007, -4.0043, -4.2998], [-2.0007, -5.9992, -2.1777], [-2.0007, -6.0019, -15.0566], [1.9994, -8.0079, -0.005], [-0.0046, -6.0038, -0.005], [2.0012, -8.0049, -12.9145], [-0.0016, -6.0021, -12.9145], [-0.0094, -8.0127, -10.7593], [-0.0328, -8.0363, -6.4717], [4.0142, -5.9895, -8.6034], [2.0136, -3.989, -8.6034], [3.9947, -6.0062, -4.3144], [1.997, -4.0085, -4.3144], [2.0008, -6.0025, -2.1679], [2.0008, -6.0024, -15.0457], [6.0025, -8.003, -0.0002], [4.0063, -6.001, -0.005], [6.0025, -8.0024, -12.9152], [4.0034, -6.0028, -12.9145], [4.0018, -8.0033, -10.7752], [3.9988, -8.0004, -6.4405], [-0.0126, -13.9929, -8.6033], [-2.0007, -11.9347, -8.5663], [0.0068, -14.0092, -4.3146], [-2.001, -12.0423, -4.3154], [6.0025, -6.0057, -2.1776], [6.0025, -6.0029, -15.0566], [-2.0007, -4.0018, -0.0003], [4.0015, -10.004, -0.0003], [-2.0007, -4.0024, -12.9152], [4.0009, -10.004, -12.9152], [-4.0014, -4.0015, -10.7754], [-4.0044, -4.0045, -6.4404], [0.003, -2.0007, -8.617], [6.0025, -8.0003, -8.617], [0.0027, -2.0008, -4.2998], [6.0024, -8.0006, -4.2998], [-2.0008, -2.0008, -2.1714], [-2.0008, -2.0008, -15.0516], [2.0023, -3.997, -0.0049], [0.0002, -2.0008, -0.0002], [2.0005, -3.9999, -12.9145], [0.0009, -2.0008, -12.9152], [0.0, -4.0015, -10.7753], [0.0028, -4.0044, -6.4404], [-3.9315, -10.0041, -8.5664], [-5.9896, -8.0158, -8.6033], [-4.0393, -10.0041, -4.3152], [-6.0061, -7.9964, -4.3145], [1.9976, -2.0008, -2.1773], [2.0004, -2.0008, -15.0566], [-2.0008, -12.0044, -0.0104], [-4.0011, -10.004, -0.0104], [-2.0007, -12.0076, -12.9294], [-4.0044, -10.004, -12.9294], [4.0111, -3.9922, -10.7594], [4.0333, -3.97, -6.4715], [-6.001, -8.0078, -0.0049], [-0.0046, -14.0042, -0.005], [-6.0026, -8.0049, -12.9144], [-0.0017, -14.0059, -12.9145], [0.0, 0.0, -10.7753], [0.0028, 0.0028, -6.4404], [-2.003, -10.0045, -6.3304], [-2.0008, -10.004, -10.7027], [0.0007, -12.0055, -15.1896], [-0.0009, -12.0039, -2.0607], [2.0153, -10.0041, -6.5607], [2.0035, -10.004, -10.6643], [-6.0025, -6.0024, -6.5725], [-6.0024, -6.0024, -10.6364], [-4.0022, -8.0025, -15.1895], [-4.0007, -8.004, -2.0606], [-2.0008, -5.9882, -6.5607], [-2.0007, -5.9998, -10.6643], [0.0007, -8.0026, -15.1896], [-0.0009, -8.0042, -2.0607], [2.0007, -6.0025, -6.5725], [2.0008, -6.0025, -10.6364], [4.001, -8.0025, -15.1839], [4.0025, -8.004, -2.039], [6.0024, -6.0166, -6.5606], [6.0025, -6.005, -10.6643], [-4.0022, -4.0023, -15.1839], [-4.0007, -4.0008, -2.039], [-2.0008, -2.0008, -6.5715], [-2.0007, -2.0008, -10.6581], [0.0007, -4.0023, -15.1839], [-0.0007, -4.0007, -2.039], [1.9868, -2.0008, -6.5606], [1.9983, -2.0007, -10.6643], [4.001, -4.0023, -15.1895], [4.0024, -4.0008, -2.0606], [0.0007, 0.0007, -15.1839], [-0.0008, -0.0008, -2.039]]}}, {"defect": "Zr on Al's site", "stoichiometric": {"effective formation energy, eV": {"r²SCAN": 1.64, "PBEsol": 1.58, "RPBE": 1.43}, "log10 of its share of the sites at 400 °C": {"r²SCAN": -12.0, "PBEsol": -11.6, "RPBE": -10.5}}, "0.2 at.% more Al": {"effective formation energy, eV": {"r²SCAN": 3.75, "PBEsol": 3.47, "RPBE": 3.28}, "log10 of its share of the sites at 400 °C": {"r²SCAN": -23.6, "PBEsol": -21.7, "RPBE": -20.1}}, "0.2 at.% more Zr": {"effective formation energy, eV": {"r²SCAN": 0.0, "PBEsol": 0.0, "RPBE": 0.0}, "log10 of its share of the sites at 400 °C": {"r²SCAN": -2.7, "PBEsol": -2.7, "RPBE": -2.7}}, "r²SCAN relaxation volume": 10.4, "in r²SCAN": {"parts": [{"part": "Zr on Al's site", "site's multiplicity and symmetry": "4, 4mm", "neighbours": {"Al": "4 at 2.87, 4 at 3.04", "Zr": "4 at 2.94"}, "Bader charge": 0.64, "Bader volume": 17.2}]}, "structure": {"elements, in order": "Al95Zr33", "positions": [[-0.0095, -10.004, -8.6049], [-2.0008, -8.0128, -8.6049], [0.0822, -10.004, -4.3262], [-2.001, -7.9208, -4.3261], [-2.0007, -10.004, -15.0834], [2.0072, -11.9926, 0.0136], [-0.028, -10.0039, -0.0348], [1.9982, -12.0032, -12.9131], [0.0004, -10.004, -12.9189], [-0.0007, -12.0041, -10.7769], [0.0062, -12.011, -6.4598], [4.0023, -10.0039, -8.6156], [1.9994, -8.0059, -8.6144], [4.0088, -10.0039, -4.3046], [2.0199, -7.9903, -4.3132], [2.0021, -10.0039, -2.154], [1.9992, -10.0039, -15.0551], [-3.9989, -6.0037, -8.6144], [1.9995, -12.0021, -8.6144], [-4.0146, -5.9832, -4.3132], [2.0199, -12.0176, -4.3132], [-6.0025, -6.0024, -2.1393], [-6.0024, -6.0025, -15.0323], [-2.0009, -8.0313, -0.0346], [-3.9894, -5.996, 0.0136], [-2.0008, -8.0028, -12.9189], [-4.0, -6.0051, -12.9131], [-4.0008, -8.004, -10.7768], [-4.0078, -7.9971, -6.46], [-0.0028, -6.0036, -8.6144], [-2.0009, -4.0008, -8.6156], [0.0125, -5.9832, -4.3132], [-2.001, -3.9944, -4.3045], [-2.001, -6.0011, -2.1535], [-2.0009, -6.004, -15.0551], [2.0071, -8.0153, 0.0135], [-0.0124, -5.9959, 0.0136], [1.9982, -8.0047, -12.9131], [-0.0017, -6.0049, -12.9131], [-0.0008, -8.0039, -10.7768], [0.0061, -7.9969, -6.46], [4.0044, -6.0011, -8.6144], [2.002, -3.9988, -8.6144], [3.9887, -6.0216, -4.3132], [1.9817, -4.0145, -4.3132], [2.0007, -6.0023, -2.1394], [2.0007, -6.0022, -15.0323], [6.0024, -8.0134, 0.006], [4.0138, -6.0088, 0.0136], [6.0024, -8.0028, -12.9153], [4.0032, -5.9997, -12.9131], [4.0022, -8.0037, -10.7827], [4.0018, -8.0033, -6.4391], [-0.0027, -14.0044, -8.6144], [-2.0007, -11.9953, -8.6049], [0.0128, -14.0249, -4.3132], [-2.0009, -12.0872, -4.3262], [6.0024, -6.0036, -2.1538], [6.0025, -6.0008, -15.0551], [-2.0009, -3.9913, 0.006], [4.0116, -10.0039, 0.006], [-2.0009, -4.0019, -12.9153], [4.0012, -10.0039, -12.9153], [-4.001, -4.001, -10.7826], [-4.0015, -4.0013, -6.4392], [-0.0008, -2.0008, -8.6155], [6.0024, -8.0039, -8.6156], [-0.0073, -2.0008, -4.3046], [6.0024, -8.0104, -4.3046], [-2.0009, -2.0007, -2.1538], [-2.0009, -2.0007, -15.0554], [1.9943, -3.9894, 0.0136], [-0.0101, -2.0008, 0.0059], [2.0034, -3.9999, -12.9131], [0.0003, -2.0008, -12.9153], [-0.0007, -4.0009, -10.7827], [-0.0003, -4.0013, -6.4389], [-3.992, -10.004, -8.6049], [-6.0011, -8.006, -8.6143], [-4.0841, -10.0041, -4.3261], [-6.0216, -7.9903, -4.3132], [1.9997, -2.0008, -2.1542], [2.0024, -2.0008, -15.055], [-2.0008, -11.9768, -0.0347], [-3.9736, -10.004, -0.0347], [-2.0007, -12.0052, -12.9189], [-4.0019, -10.0041, -12.9189], [4.0024, -4.0008, -10.7767], [3.9955, -4.0078, -6.4603], [-6.0088, -8.0155, 0.0136], [-0.0123, -14.012, 0.0136], [-5.9998, -8.0049, -12.9131], [-0.0016, -14.0031, -12.9131], [-0.0006, -0.0007, -10.7825], [-0.0002, -0.0003, -6.439], [-2.0008, -10.004, -6.5015], [-2.0007, -10.004, -10.6602], [0.0017, -12.0064, -15.1757], [0.0678, -12.0725, -2.0562], [2.0018, -10.0039, -6.5662], [1.9985, -10.0039, -10.6537], [-6.0024, -6.0024, -6.5861], [-6.0024, -6.0025, -10.6513], [-4.0032, -8.0017, -15.1757], [-4.0694, -7.9354, -2.0562], [-2.0009, -6.0013, -6.5662], [-2.0009, -6.0047, -10.6537], [0.0016, -8.0015, -15.1757], [0.0676, -7.9354, -2.0562], [2.0007, -6.0023, -6.5861], [2.0008, -6.0023, -10.6513], [4.0016, -8.0032, -15.1731], [4.0063, -8.0079, -2.0418], [6.0025, -6.0035, -6.5662], [6.0025, -6.0001, -10.6537], [-4.0016, -4.0015, -15.1731], [-3.997, -3.9968, -2.0418], [-2.0009, -2.0007, -6.5732], [-2.0009, -2.0007, -10.6602], [-0.0002, -4.0014, -15.1731], [-0.0049, -3.9967, -2.0418], [1.9998, -2.0008, -6.5662], [2.0031, -2.0008, -10.6537], [4.0, -4.0032, -15.1757], [3.9338, -4.0695, -2.0561], [-0.0001, -0.0001, -15.1731], [-0.0048, -0.0048, -2.0418], [-2.0008, -10.004, -2.354]]}}, {"defect": "Zr on Al's site", "stoichiometric": {"effective formation energy, eV": {"r²SCAN": 1.98, "PBEsol": 1.92, "RPBE": 1.73}, "log10 of its share of the sites at 400 °C": {"r²SCAN": -14.2, "PBEsol": -13.7, "RPBE": -12.3}}, "0.2 at.% more Al": {"effective formation energy, eV": {"r²SCAN": 4.09, "PBEsol": 3.8, "RPBE": 3.58}, "log10 of its share of the sites at 400 °C": {"r²SCAN": -25.7, "PBEsol": -23.8, "RPBE": -21.9}}, "0.2 at.% more Zr": {"effective formation energy, eV": {"r²SCAN": 0.34, "PBEsol": 0.33, "RPBE": 0.29}, "log10 of its share of the sites at 400 °C": {"r²SCAN": -4.8, "PBEsol": -4.8, "RPBE": -4.5}}, "r²SCAN relaxation volume": 11.1, "in r²SCAN": {"parts": [{"part": "Zr on Al's site", "site's multiplicity and symmetry": "4, -4m2", "neighbours": {"Al": "4 at 2.89, 4 at 2.95", "Zr": "4 at 3.06"}, "Bader charge": 0.84, "Bader volume": 16.8}]}}, {"defect": "Zr on Al's site", "stoichiometric": {"effective formation energy, eV": {"r²SCAN": 2.83, "PBEsol": 2.66, "RPBE": 2.47}, "log10 of its share of the sites at 400 °C": {"r²SCAN": -19.7, "PBEsol": -18.5, "RPBE": -17.1}}, "0.2 at.% more Al": {"effective formation energy, eV": {"r²SCAN": 4.94, "PBEsol": 4.55, "RPBE": 4.32}, "log10 of its share of the sites at 400 °C": {"r²SCAN": -31.3, "PBEsol": -28.6, "RPBE": -26.7}}, "0.2 at.% more Zr": {"effective formation energy, eV": {"r²SCAN": 1.19, "PBEsol": 1.08, "RPBE": 1.04}, "log10 of its share of the sites at 400 °C": {"r²SCAN": -10.4, "PBEsol": -9.6, "RPBE": -9.3}}, "r²SCAN relaxation volume": 12.5, "in r²SCAN": {"parts": [{"part": "Zr on Al's site", "site's multiplicity and symmetry": "4, mmm.", "neighbours": {"Al": "4 at 2.86, 4 at 2.94", "Zr": "4 at 2.95"}, "Bader charge": 0.68, "Bader volume": 16.6}]}}, {"defect": "Al interstitial", "stoichiometric": {"effective formation energy, eV": {"r²SCAN": 2.26, "PBEsol": 2.36, "RPBE": 2.21}, "log10 of its share of the sites at 400 °C": {"r²SCAN": -15.8, "PBEsol": -16.6, "RPBE": -15.4}}, "0.2 at.% more Al": {"effective formation energy, eV": {"r²SCAN": 1.74, "PBEsol": 1.89, "RPBE": 1.74}, "log10 of its share of the sites at 400 °C": {"r²SCAN": -12.9, "PBEsol": -14.0, "RPBE": -13.0}}, "0.2 at.% more Zr": {"effective formation energy, eV": {"r²SCAN": 2.67, "PBEsol": 2.76, "RPBE": 2.56}, "log10 of its share of the sites at 400 °C": {"r²SCAN": -18.1, "PBEsol": -18.8, "RPBE": -17.3}}, "r²SCAN relaxation volume": 19.5, "in r²SCAN": {"parts": [{"part": "Al interstitial", "neighbours": {"Al": "1 at 2.37, 4 at 2.48"}}], "dumbbell": "Al and Al share Al's site, 2.37 Å apart along about ⟨001⟩.", "other atoms far off any site, with that distance": [["Al", 1.08]]}, "structure": {"elements, in order": "Al97Zr32", "positions": [[-0.0001, -9.7839, -8.7191], [-2.0292, -7.9984, -8.6133], [0.0, -12.0049, -5.1592], [-2.0383, -7.9774, -4.297], [-1.9996, -10.0053, -15.0585], [1.9924, -12.0048, 0.0041], [0.0, -10.0125, 0.0041], [1.9926, -12.0049, -12.9296], [-0.0001, -10.0122, -12.9295], [0.0, -12.005, -10.7166], [0.0, -12.0049, -7.5299], [4.0064, -9.9756, -8.6132], [2.0291, -7.9984, -8.6133], [4.0275, -9.9665, -4.2968], [2.0381, -7.9774, -4.2968], [2.0138, -9.991, -2.1099], [1.9996, -10.0052, -15.0584], [-3.9967, -6.0308, -8.6133], [2.221, -12.0049, -8.7191], [-3.9757, -6.0399, -4.2969], [2.2875, -12.0049, -4.1992], [-5.9892, -6.0155, -2.1097], [-6.0035, -6.0012, -15.0585], [-2.0021, -8.0035, 0.0181], [-4.0018, -6.0037, 0.0182], [-2.0054, -8.0015, -12.9298], [-3.9998, -6.0069, -12.9298], [-4.0015, -8.0033, -10.7948], [-4.0016, -8.0032, -6.4739], [-0.0001, -6.0176, -8.6189], [-2.016, -4.0015, -8.6189], [-0.0001, -6.0001, -4.3003], [-1.9985, -4.0016, -4.3002], [-1.9995, -6.001, -2.1421], [-2.0004, -6.002, -15.0517], [2.002, -8.0035, 0.0181], [-0.0001, -5.9964, 0.0176], [2.0052, -8.0015, -12.9298], [-0.0001, -5.9934, -12.9267], [-0.0001, -7.9842, -10.8588], [-0.0001, -7.9829, -6.4741], [3.9966, -6.0309, -8.6133], [2.0159, -4.0016, -8.6189], [3.9757, -6.0399, -4.2968], [1.9985, -4.0016, -4.3002], [1.9993, -6.0011, -2.1421], [2.0003, -6.002, -15.0517], [6.0011, -8.003, 0.0181], [4.0018, -6.0038, 0.0182], [5.9979, -8.005, -12.9298], [3.9998, -6.007, -12.9298], [4.0015, -8.0032, -10.7948], [4.0015, -8.0033, -6.4738], [0.0, -14.2259, -8.7191], [-2.221, -12.005, -8.7191], [0.0001, -14.2923, -4.1991], [-2.2874, -12.005, -4.1992], [5.9894, -6.0155, -2.1097], [6.0036, -6.0013, -15.0584], [-1.9948, -4.0016, 0.0176], [4.0013, -10.0027, 0.0181], [-1.9918, -4.0015, -12.9267], [4.0033, -9.9995, -12.9298], [-3.9827, -4.0015, -10.8588], [-3.9811, -4.0016, -6.4739], [0.0, -1.9856, -8.6189], [5.974, -8.0081, -8.6132], [0.0001, -2.0031, -4.3002], [5.965, -8.0291, -4.2968], [-1.9995, -2.002, -2.142], [-2.0004, -2.0012, -15.0517], [1.9948, -4.0016, 0.0176], [0.0, -2.0067, 0.0176], [1.9918, -4.0017, -12.9267], [0.0, -2.0098, -12.9267], [-0.0001, -4.0015, -10.7794], [0.0, -4.0016, -6.4487], [-4.0064, -9.9757, -8.6133], [-5.974, -8.0081, -8.6133], [-4.0275, -9.9667, -4.297], [-5.9648, -8.0292, -4.2969], [1.9995, -2.0022, -2.1421], [2.0005, -2.0012, -15.0517], [-1.9924, -12.0049, 0.0041], [-4.0014, -10.0028, 0.0181], [-1.9927, -12.005, -12.9296], [-4.0034, -9.9996, -12.9298], [3.9826, -4.0018, -10.8589], [3.9811, -4.0017, -6.474], [-6.001, -8.003, 0.0182], [0.0001, -13.9973, 0.0042], [-5.9978, -8.0051, -12.9298], [0.0, -13.9976, -12.9296], [0.0001, -0.019, -10.8587], [0.0, -0.0205, -6.4738], [0.0, -9.7176, -4.1992], [-2.0138, -9.9912, -2.1098], [-1.9407, -10.0643, -6.5507], [-2.0147, -9.9903, -10.6949], [0.0, -12.0049, -15.1728], [0.0001, -12.005, -2.1009], [1.9405, -10.0643, -6.5507], [2.0146, -9.9902, -10.6949], [-6.0626, -5.9422, -6.5509], [-5.9885, -6.0163, -10.6949], [-4.0016, -8.0032, -15.1754], [-4.0015, -8.0033, -2.026], [-1.9978, -5.9994, -6.5608], [-1.999, -6.0005, -10.6675], [0.0, -8.0044, -15.1753], [-0.0001, -7.9862, -2.0159], [1.9977, -5.9995, -6.5607], [1.9988, -6.0006, -10.6674], [4.0016, -8.0033, -15.1754], [4.0015, -8.0032, -2.0259], [6.0626, -5.9423, -6.5507], [5.9885, -6.0164, -10.695], [-4.0027, -4.0016, -15.1753], [-3.9845, -4.0015, -2.0159], [-1.9977, -2.0038, -6.5607], [-1.999, -2.0026, -10.6674], [0.0, -4.0016, -15.1695], [-0.0001, -4.0015, -2.0374], [1.9978, -2.0039, -6.5608], [1.999, -2.0027, -10.6675], [4.0028, -4.0017, -15.1754], [3.9845, -4.0017, -2.0159], [0.0, 0.0011, -15.1753], [0.0001, -0.017, -2.0159]]}}, {"defect": "Zr on Al's site and Al interstitial, which the Zr interstitial can turn into", "stoichiometric": {"effective formation energy, eV": {"r²SCAN": 3.68, "PBEsol": 3.75, "RPBE": 3.45}, "log10 of its share of the sites at 400 °C": {"r²SCAN": -25.8, "PBEsol": -26.3, "RPBE": -24.1}}, "0.2 at.% more Al": {"effective formation energy, eV": {"r²SCAN": 5.26, "PBEsol": 5.17, "RPBE": 4.84}, "log10 of its share of the sites at 400 °C": {"r²SCAN": -34.4, "PBEsol": -33.9, "RPBE": -31.3}}, "0.2 at.% more Zr": {"effective formation energy, eV": {"r²SCAN": 2.45, "PBEsol": 2.56, "RPBE": 2.37}, "log10 of its share of the sites at 400 °C": {"r²SCAN": -18.8, "PBEsol": -19.6, "RPBE": -18.2}}, "r²SCAN relaxation volume": 29.1, "in r²SCAN": {"parts": [{"part": "Zr on Al's site", "site's multiplicity and symmetry": "4, 4mm", "neighbours": {"Al": "4 at 2.92, 4 at 3.06, 1 at 3.26", "Zr": "4 at 2.95"}}, {"part": "Al interstitial", "neighbours": {"Al": "1 at 2.39, 4 at 2.49", "Zr": "4 at 3.05"}}], "dumbbell": "Al and Al share Al's site, 2.39 Å apart along about ⟨001⟩.", "the parts' distances from each other, from an antisite's lattice site": [5.56], "other atoms far off any site, with that distance": [["Al", 1.16]]}, "structure": {"elements, in order": "Al96Zr33", "positions": [[-0.0171, -10.0041, -8.6017], [-2.0009, -8.0203, -8.6018], [0.0584, -10.0041, -4.322], [-2.0008, -7.9449, -4.322], [-2.0009, -10.0041, -13.8304], [2.0148, -12.0245, 0.0107], [0.2186, -10.0041, -0.1485], [2.0219, -12.0398, -12.9066], [0.2704, -10.004, -12.8124], [0.0119, -12.0169, -10.7207], [0.0031, -12.008, -6.4541], [4.0067, -10.0041, -8.6001], [2.0004, -8.0047, -8.5968], [4.0186, -10.004, -4.3152], [2.0189, -7.9897, -4.3242], [2.0277, -10.0041, -2.2448], [2.0186, -10.004, -15.0867], [-4.0002, -6.0028, -8.5968], [2.0004, -12.0035, -8.5967], [-4.0151, -5.9842, -4.3242], [2.019, -12.0184, -4.3242], [-6.0024, -6.0024, -2.161], [-6.0024, -6.0024, -15.0642], [-2.0009, -7.7846, -0.1486], [-4.0214, -5.9884, 0.0107], [-2.0008, -7.7327, -12.8125], [-4.0365, -5.9812, -12.9068], [-4.0136, -7.9912, -10.7212], [-4.0048, -8.0001, -6.4541], [-0.0015, -6.0028, -8.5967], [-2.0009, -3.9965, -8.6001], [0.0135, -5.9842, -4.3242], [-2.0008, -3.9845, -4.3152], [-2.0008, -5.9754, -2.2447], [-2.0009, -5.9846, -15.0873], [2.0147, -7.9835, 0.0107], [0.0196, -5.9884, 0.0106], [2.0219, -7.9683, -12.9067], [0.0348, -5.9812, -12.9067], [0.0119, -7.9913, -10.7209], [0.0031, -8.0002, -6.454], [4.0029, -6.0022, -8.5968], [2.0011, -4.0003, -8.5968], [3.988, -6.0207, -4.3242], [1.9825, -4.0152, -4.3242], [2.0007, -6.0025, -2.1608], [2.0007, -6.0024, -15.0643], [6.0024, -7.9977, -0.0034], [3.9819, -6.0164, 0.0106], [6.0024, -8.0051, -12.9112], [3.9666, -6.0236, -12.9067], [4.0032, -8.005, -10.7593], [4.0022, -8.004, -6.4372], [-0.0015, -14.0054, -8.5968], [-2.0009, -11.9879, -8.6018], [0.0135, -14.0239, -4.3242], [-2.0009, -12.0633, -4.3221], [6.0023, -6.0294, -2.2449], [6.0025, -6.0203, -15.0872], [-2.0008, -4.0071, -0.0034], [3.9961, -10.004, -0.0033], [-2.0009, -3.9997, -12.9111], [4.0036, -10.004, -12.9111], [-3.9999, -4.0, -10.7593], [-4.001, -4.001, -6.4371], [-0.0052, -2.0008, -8.6001], [6.0023, -8.0085, -8.6001], [-0.0172, -2.0008, -4.3153], [6.0023, -8.0203, -4.3153], [-2.0008, -2.0007, -2.1571], [-2.0009, -2.0008, -15.0647], [1.9868, -4.0213, 0.0106], [0.0055, -2.0008, -0.0034], [1.9796, -4.0365, -12.9067], [-0.002, -2.0009, -12.9111], [-0.0017, -3.9999, -10.7592], [-0.0007, -4.001, -6.4372], [-3.9846, -10.0041, -8.6018], [-6.0021, -8.0046, -8.5968], [-4.0601, -10.004, -4.3221], [-6.0207, -7.9896, -4.3242], [1.974, -2.0008, -2.245], [1.9829, -2.0009, -15.0872], [-2.0009, -12.2235, -0.1485], [-4.2203, -10.004, -0.1485], [-2.0008, -12.2754, -12.8124], [-4.2723, -10.0041, -12.8125], [3.9895, -4.0137, -10.721], [3.9983, -4.0048, -6.4542], [-6.0164, -7.9836, 0.0106], [0.0197, -14.0197, 0.0106], [-6.0236, -7.9683, -12.9068], [0.0348, -14.0268, -12.9067], [-0.0017, -0.0017, -10.7594], [-0.0007, -0.0007, -6.4372], [-2.0008, -10.0041, 1.0029], [-2.0009, -10.0041, -6.5043], [-2.0009, -10.0041, -10.7146], [-0.0601, -11.9447, -15.1625], [0.085, -12.0899, -2.0909], [1.9989, -10.0041, -6.5613], [2.0138, -10.0042, -10.6275], [-6.0025, -6.0025, -6.58], [-6.0024, -6.0024, -10.6344], [-3.9416, -8.0634, -15.1624], [-4.0866, -7.9181, -2.0909], [-2.0009, -6.0042, -6.5613], [-2.0008, -5.9894, -10.6275], [-0.0602, -8.0633, -15.1625], [0.085, -7.9183, -2.0909], [2.0007, -6.0025, -6.58], [2.0007, -6.0025, -10.6343], [4.004, -8.0056, -15.1682], [4.0091, -8.0108, -2.0549], [6.0023, -6.0007, -6.5612], [6.0023, -6.0156, -10.6275], [-3.9993, -3.9991, -15.1682], [-3.9941, -3.994, -2.0549], [-2.0009, -2.0008, -6.5667], [-2.0008, -2.0008, -10.6536], [-0.0025, -3.9992, -15.1682], [-0.0075, -3.994, -2.055], [2.0026, -2.0008, -6.5613], [1.9877, -2.0008, -10.6275], [4.0617, -3.9416, -15.1624], [3.9164, -4.0868, -2.0909], [-0.0024, -0.0025, -15.1682], [-0.0076, -0.0075, -2.0549], [-2.001, -10.0041, -2.2572]]}}, {"defect": "Zr interstitial", "stoichiometric": {"effective formation energy, eV": {"r²SCAN": 3.71, "PBEsol": 3.94, "RPBE": 3.58}, "log10 of its share of the sites at 400 °C": {"r²SCAN": -26.5, "PBEsol": -28.2, "RPBE": -25.6}}, "0.2 at.% more Al": {"effective formation energy, eV": {"r²SCAN": 5.29, "PBEsol": 5.35, "RPBE": 4.96}, "log10 of its share of the sites at 400 °C": {"r²SCAN": -35.2, "PBEsol": -35.8, "RPBE": -32.8}}, "0.2 at.% more Zr": {"effective formation energy, eV": {"r²SCAN": 2.47, "PBEsol": 2.75, "RPBE": 2.5}, "log10 of its share of the sites at 400 °C": {"r²SCAN": -19.5, "PBEsol": -21.6, "RPBE": -19.7}}, "r²SCAN relaxation volume": 29.1, "in r²SCAN": {"parts": [{"part": "Zr interstitial", "neighbours": {"Al": "4 at 2.58, 2 at 2.77"}}], "other atoms far off any site, with that distance": [["Al", 0.61], ["Al", 0.61]]}}, {"defect": "Zr on Al's site and Al interstitial, which the Zr interstitial can turn into", "stoichiometric": {"effective formation energy, eV": {"r²SCAN": 3.83, "PBEsol": 3.89, "RPBE": 3.58}, "log10 of its share of the sites at 400 °C": {"r²SCAN": -26.2, "PBEsol": -26.6, "RPBE": -24.3}}, "0.2 at.% more Al": {"effective formation energy, eV": {"r²SCAN": 5.41, "PBEsol": 5.3, "RPBE": 4.96}, "log10 of its share of the sites at 400 °C": {"r²SCAN": -34.8, "PBEsol": -34.1, "RPBE": -31.5}}, "0.2 at.% more Zr": {"effective formation energy, eV": {"r²SCAN": 2.6, "PBEsol": 2.7, "RPBE": 2.5}, "log10 of its share of the sites at 400 °C": {"r²SCAN": -19.2, "PBEsol": -19.9, "RPBE": -18.4}}, "r²SCAN relaxation volume": 29.9, "in r²SCAN": {"parts": [{"part": "Zr on Al's site", "site's multiplicity and symmetry": "4, 4mm", "neighbours": {"Al": "1 at 2.82, 3 at 2.89, 1 at 2.99, 1 at 3.02, 2 at 3.05", "Zr": "2 at 2.93, 2 at 2.95"}}, {"part": "Al interstitial", "neighbours": {"Al": "1 at 2.37, 2 at 2.47, 2 at 2.49", "Zr": "2 at 3.03"}}], "dumbbell": "Al and Al share Al's site, 2.37 Å apart along about ⟨001⟩.", "the parts' distances from each other, from an antisite's lattice site": [4.25], "other atoms far off any site, with that distance": [["Al", 1.12]]}}], "run_times": ["r²SCAN relaxation of the crystal, and its stresses in each functional, in our DFT code (8 atoms): 140 s on 16 vCPUs (AMD EPYC).", "r²SCAN relaxation in our DFT code (128 atoms): 16 s on 16 vCPUs (AMD EPYC).", "r²SCAN single point, with a search for lower electronic states, in our DFT code (128 atoms): 191 s on 16 vCPUs (AMD EPYC).", "PBEsol single point, with a search for lower electronic states, in our DFT code, 13 runs (127 to 129 atoms): 11 to 15 s each on one H200.", "RPBE single point, with a search for lower electronic states, in our DFT code, 13 runs (127 to 129 atoms): 12 to 22 s each on one H200.", "r²SCAN vibrations in our DFT code, 8 runs (127 to 129 atoms): 14 to 116 s each on one H200.", "search for forms on a learned potential, 6 runs (127 to 129 atoms): 32 to 236 s each on 16 vCPUs (AMD EPYC, Intel Xeon).", "r²SCAN single points on proposed structures in our DFT code, 6 runs (127 to 129 atoms): 8 to 12 s each on one H200.", "r²SCAN relaxation in our DFT code, 12 runs (127 to 129 atoms): 7 to 12 s each on one H200.", "r²SCAN single point, with a search for lower electronic states, in our DFT code, 12 runs (127 to 129 atoms): 15 to 26 s each on one H200."]}